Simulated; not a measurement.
{"material": "P6₃/mmc Al₅C₃N(0001) on Cmcm InVO₄(010)", "family": "junctions of semiconductors and insulators", "design": {"substrate": "InVO4", "film": "Al5C3N", "fit": 1}, "method": "One abrupt interface between two stoichiometric slabs in vacuum, at 0 K, with the film strained to the substrate. Indices are on the axes of each space group's standard setting. Each crystal was relaxed beforehand in r²SCAN+rVV10 in VASP. The learned potential PET-MAD ranked its faces and endings, and with D3 chose the arrangement, and but for magnetic metals and some other magnets set the film's thinning and inner displacements and each slab's far face, which DFT holds as they are. r²SCAN+rVV10 in our DFT code (PAW, 480 eV, dipole correction) relaxed up to 6 Å on each side of the interface, and the same atoms of each slab alone, for up to three pairs of endings. The values are those of the pair with the highest work of separation less the cost of its two cuts, which is the potential's less what the bare slabs gain in DFT. Band edges are those of the unstrained bulk crystals in HSE06, plus any spin–orbit shift from r²SCAN in VASP, lined up by the atoms' potentials in each slab's middle, and followed to the interface along any field there.", "check_against_measurements": {"summary": "The valence offsets were compared with published measurements on 103 pairs, whatever face was measured, and the conduction offsets on 40, many of them derived from measured gaps. They were 0.91 and 0.93 eV off (root mean square). Half of the valence offsets were within 0.38 eV, but 19 missed by over 1 eV, and the worst by 3.9 eV. Sorted afterwards, those with a face that is said to be made neutral by a partly filled plane, or with a warning of a field, did no better than predicting no change, and those with a gap of over 6 eV were about 1.2 eV off. The work and the dipole are unchecked. About a fifth of the library was added after this comparison: most of its magnets, ordered alloys and semimetals, every crystal of over 24 atoms, and those with Pr, Nd or a noble gas.", "properties": {"valence offset": {"bar": "missed, with a mean error in a change of 0.92 eV, against a bar of 0.35 and 1.76 for predicting no change", "least_change_taken_as_resolved": "0.95 eV"}, "conduction offset": {"bar": "missed, with a mean error in a change of 0.70 eV, against a bar of 0.35 and 1.42 for predicting no change", "least_change_taken_as_resolved": "0.95 eV"}}}, "warnings": ["Nothing tests how far the two crystals would react in time, or whether this interface could be grown. Other faces, endings or oxygen contents can give very different values."], "caution": "Some of these results are doubtful; see the notes after them.", "substrate": {"formula": "InVO4", "space_group": "Cmcm", "lattice_lengths_A": [5.751, 8.446, 6.621], "face": "(010)", "cells_in_the_ending": 1, "outer_planes_before_relaxing": "O₂, V at 0.9 Å, In₂O₂ at 2.0 Å, O₂ at 2.3 Å", "on_the_relaxed_bare_face": "each element's outermost atom lies at a depth of 0.0 Å for O, 0.9 Å for V and 2.2 Å for In", "hse06_gap_eV": 4.65, "r2scan_rvv10_gap_without_spin_orbit_coupling_eV": 3.53, "spin_orbit_coupling_included": true, "bare_ionisation_energy_eV": 10.82, "bare_electron_affinity_eV": 6.18}, "film": {"formula": "Al5C3N", "space_group": "P6_3/mmc", "lattice_lengths_A": [3.322, 3.322, 20.757], "face": "(0001)", "cells_in_the_ending": 1, "outer_planes_before_relaxing": "AlC, Al at 2.2 Å", "on_the_relaxed_bare_face": "each element's outermost atom lies at a depth of 0.0 Å for Al, 0.2 Å for C and 8.4 Å for N", "note": "The lattice lengths are the unstrained crystal's, and the bare levels the strained film's.", "hse06_gap_eV": 2.3, "r2scan_rvv10_gap_without_spin_orbit_coupling_eV": 1.8, "spin_orbit_coupling_included": false, "bare_ionisation_energy_eV": 4.82, "bare_electron_affinity_eV": 2.52}, "fit": "4 cells of Al₅C₃N(0001) on 1 of InVO₄(010), with [1-100] along [100], in 38.1 Å² and 132 atoms; the film is strained by −0.1% and −0.4% in the plane and +0.2% along its normal", "values": {"valence_offset_eV": 3.52, "conduction_offset_eV": 1.18, "work_of_separation_J_per_m2": 1.14, "shortest_distance_across_A": 1.89, "interface_dipole_eV": -2.48, "alignment": "staggered (type II), with the lower conduction edge in InVO₄ and the higher valence edge in Al₅C₃N"}, "standard_errors": {}, "definitions": {"valence_offset_eV": "The film's valence edge less the substrate's.", "conduction_offset_eV": "The film's conduction edge less the substrate's.", "work_of_separation_J_per_m2": "The energy to part the interface into two relaxed slabs, with the film still strained.", "shortest_distance_across_A": "The shortest distance between an atom of the substrate and one of the film.", "interface_dipole_eV": "How far joining raises the film's levels against the substrate's, from where a common vacuum level puts them."}, "search": ["the learned potential PET-MAD, with D3's dispersion, relaxed 32 placings of 2 pairs of endings, and has a work of separation of 1.16 J/m² for this one", "InVO₄ ends, before relaxing and in one cell of its face, in O₂, V at 0.9 Å, In₂O₂ at 2.0 Å, O₂ at 2.3 Å", "Al₅C₃N ends, before relaxing and in one cell of its face, in AlC, Al at 2.2 Å"], "other_endings": ["in the same DFT with Al₅C₃N ending in AlN, AlC at 2.1 Å, which ranks 0.15 J/m² behind: valence offset +3.77 eV, conduction offset +1.42 eV, dipole −1.80 eV and work of separation 0.99 J/m², with a bare ionisation energy of 5.25 eV for Al₅C₃N and Al–O nearest across (its joined cell's furthest atom, of Al, moved 0.44 Å; less sure, for a field in a slab, charge in r²SCAN's own bands and states deep in a bare slab's gap)"], "bonding": "shortest distance across 1.89 Å (Al–O, the film's atom first); contacts within 1.17 times their covalent radii and 0.7 Å of both atoms' shortest: Al–O 5.3 per nm² at 1.89 Å", "structure": {"cell_A": [[5.751, 0.0, 0.0], [0.0, 6.621, 0.0], [0.0, 0.0, 56.0]], "symbols": "O O V O O In In O O V O O O O V O O In In O O V O O O O V O O In In O O V O O O O V O O In In O O V O O O O V O O In In O O V O O Al N Al C Al C Al C Al Al N Al C Al C Al C Al Al N Al C Al C Al C Al Al N Al C Al C Al C Al Al N Al C Al C Al C Al Al N Al C Al C Al C Al Al N Al C Al C Al C Al Al N Al C Al C Al C Al", "substrate_atoms": 60, "positions_from_the_learned_potential_A": [[2.88, 3.61, 6.91], [2.88, 6.29, 6.89], [2.87, 4.96, 7.79], [4.42, 4.97, 8.84], [1.31, 4.97, 8.81], [5.74, 3.35, 9.13], [5.74, 6.58, 9.12], [1.34, 1.65, 9.18], [4.4, 1.66, 9.17], [2.87, 1.66, 10.13], [2.87, 2.99, 11.11], [2.87, 0.32, 11.11], [0.0, 3.58, 11.23], [0.0, 6.35, 11.23], [0.0, 4.97, 12.14], [1.48, 4.97, 13.09], [4.28, 4.97, 13.09], [2.88, 3.31, 13.27], [2.88, 0.0, 13.27], [4.28, 1.66, 13.45], [1.48, 1.66, 13.45], [0.0, 1.66, 14.43], [0.0, 3.03, 15.38], [0.0, 0.28, 15.38], [2.88, 3.59, 15.38], [2.88, 6.34, 15.38], [2.88, 4.97, 16.33], [4.35, 4.97, 17.31], [1.4, 4.97, 17.31], [0.0, 3.31, 17.49], [0.0, 0.0, 17.49], [1.4, 1.66, 17.68], [4.35, 1.66, 17.68], [2.88, 1.66, 18.66], [2.88, 3.03, 19.6], [2.88, 0.28, 19.6], [0.0, 3.59, 19.61], [0.0, 6.34, 19.61], [0.0, 4.97, 20.55], [1.48, 4.97, 21.53], [4.28, 4.97, 21.53], [2.88, 3.31, 21.72], [2.88, 0.0, 21.72], [4.28, 1.66, 21.9], [1.48, 1.66, 21.9], [5.75, 1.65, 22.83], [0.0, 3.04, 23.77], [0.0, 0.27, 23.76], [2.89, 3.62, 23.91], [2.89, 6.31, 23.91], [2.9, 4.96, 24.87], [4.42, 4.96, 25.87], [1.38, 4.96, 25.88], [0.03, 3.29, 25.81], [0.03, 0.01, 25.81], [1.37, 1.65, 26.2], [4.46, 1.65, 26.26], [2.89, 1.65, 27.19], [2.87, 3.02, 28.12], [2.87, 0.28, 28.12], [0.99, 6.61, 48.97], [0.03, 4.96, 49.11], [0.04, 4.96, 47.08], [1.0, 6.61, 46.76], [1.0, 6.62, 44.85], [0.04, 4.96, 43.86], [1.96, 4.96, 42.86], [1.95, 4.96, 40.95], [0.04, 4.96, 40.65], [1.95, 4.96, 38.65], [0.04, 4.96, 38.65], [0.04, 4.96, 36.66], [1.95, 4.96, 36.36], [1.96, 4.96, 34.45], [0.04, 4.96, 33.47], [1.02, 6.61, 32.45], [1.0, 6.61, 30.53], [0.02, 4.96, 30.28], [0.99, 3.3, 48.97], [0.03, 1.65, 49.11], [0.04, 1.65, 47.08], [1.0, 3.3, 46.76], [1.0, 3.31, 44.85], [0.04, 1.65, 43.86], [1.96, 1.65, 42.86], [1.95, 1.65, 40.95], [0.04, 1.65, 40.65], [1.95, 1.65, 38.65], [0.04, 1.65, 38.65], [0.04, 1.65, 36.66], [1.95, 1.65, 36.36], [1.95, 1.65, 34.45], [0.04, 1.65, 33.48], [1.02, 3.31, 32.45], [1.0, 3.31, 30.53], [0.02, 1.65, 30.34], [3.87, 1.65, 48.97], [2.91, 6.61, 49.11], [2.91, 6.61, 47.08], [3.87, 1.65, 46.76], [3.87, 1.65, 44.85], [2.91, 6.62, 43.86], [4.83, 6.62, 42.86], [4.83, 6.62, 40.95], [2.91, 6.62, 40.65], [4.83, 6.62, 38.65], [2.92, 6.62, 38.65], [2.92, 6.62, 36.66], [4.83, 6.62, 36.36], [4.83, 6.61, 34.44], [2.91, 6.61, 33.48], [3.84, 1.65, 32.46], [3.86, 1.65, 30.56], [2.91, 0.0, 30.03], [3.87, 4.96, 48.97], [2.91, 3.3, 49.11], [2.91, 3.3, 47.08], [3.87, 4.96, 46.76], [3.87, 4.96, 44.85], [2.91, 3.31, 43.86], [4.83, 3.31, 42.86], [4.83, 3.31, 40.95], [2.91, 3.31, 40.65], [4.83, 3.31, 38.65], [2.92, 3.31, 38.65], [2.92, 3.31, 36.66], [4.83, 3.31, 36.36], [4.83, 3.31, 34.44], [2.91, 3.31, 33.49], [3.84, 4.96, 32.42], [3.85, 4.96, 30.49], [2.91, 3.29, 30.03]], "relaxed_positions_A": [[2.88, 3.61, 6.91], [2.88, 6.29, 6.89], [2.87, 4.96, 7.79], [4.42, 4.97, 8.84], [1.31, 4.97, 8.81], [5.74, 3.35, 9.13], [5.74, 6.58, 9.12], [1.34, 1.65, 9.18], [4.4, 1.66, 9.17], [2.87, 1.66, 10.13], [2.87, 2.99, 11.11], [2.87, 0.32, 11.11], [0.0, 3.58, 11.23], [0.0, 6.35, 11.23], [0.0, 4.97, 12.14], [1.48, 4.97, 13.09], [4.28, 4.97, 13.09], [2.88, 3.31, 13.27], [2.88, 0.0, 13.27], [4.28, 1.66, 13.45], [1.48, 1.66, 13.45], [0.0, 1.66, 14.43], [0.0, 3.03, 15.38], [0.0, 0.28, 15.38], [2.88, 3.59, 15.38], [2.88, 6.34, 15.38], [2.88, 4.97, 16.33], [4.35, 4.97, 17.31], [1.4, 4.97, 17.31], [0.0, 3.31, 17.49], [0.0, 0.0, 17.49], [1.4, 1.66, 17.68], [4.35, 1.66, 17.68], [2.88, 1.66, 18.66], [2.88, 3.03, 19.6], [2.88, 0.28, 19.6], [0.0, 3.59, 19.61], [0.0, 6.34, 19.61], [0.0, 4.97, 20.55], [1.48, 4.97, 21.53], [4.28, 4.97, 21.53], [2.88, 3.31, 21.72], [2.88, 0.0, 21.72], [4.28, 1.66, 21.9], [1.48, 1.66, 21.9], [5.75, 1.65, 22.86], [0.01, 3.03, 23.8], [0.01, 0.27, 23.78], [2.88, 3.6, 23.85], [2.88, 6.33, 23.85], [2.89, 4.96, 24.8], [4.36, 4.96, 25.81], [1.42, 4.96, 25.82], [0.02, 3.31, 25.89], [0.02, -0.0, 25.88], [1.38, 1.65, 26.2], [4.41, 1.65, 26.2], [2.89, 1.64, 27.16], [2.89, 3.02, 28.09], [2.89, 0.27, 28.09], [0.98, 6.61, 48.95], [0.02, 4.95, 49.09], [0.03, 4.95, 47.06], [0.99, 6.61, 46.73], [0.99, 6.61, 44.82], [0.03, 4.96, 43.83], [1.95, 4.96, 42.84], [1.94, 4.96, 40.92], [0.03, 4.96, 40.63], [1.94, 4.96, 38.63], [0.03, 4.96, 38.63], [0.03, 4.96, 36.64], [1.94, 4.96, 36.34], [1.95, 4.96, 34.43], [0.03, 4.96, 33.42], [1.01, 6.61, 32.43], [0.99, 6.61, 30.48], [0.01, 4.96, 30.24], [0.98, 3.3, 48.95], [0.02, 1.64, 49.09], [0.03, 1.64, 47.06], [0.99, 3.3, 46.73], [0.99, 3.3, 44.82], [0.03, 1.65, 43.83], [1.95, 1.65, 42.84], [1.94, 1.65, 40.92], [0.03, 1.65, 40.63], [1.94, 1.65, 38.63], [0.03, 1.65, 38.63], [0.03, 1.65, 36.64], [1.94, 1.65, 36.34], [1.93, 1.65, 34.43], [0.03, 1.65, 33.43], [1.01, 3.31, 32.43], [0.99, 3.3, 30.48], [0.0, 1.65, 30.28], [3.86, 1.64, 48.95], [2.9, 6.61, 49.09], [2.9, 6.61, 47.06], [3.86, 1.64, 46.73], [3.86, 1.65, 44.82], [2.9, 6.61, 43.83], [4.82, 6.61, 42.84], [4.82, 6.61, 40.92], [2.9, 6.61, 40.63], [4.82, 6.61, 38.63], [2.91, 6.61, 38.63], [2.91, 6.61, 36.64], [4.82, 6.61, 36.34], [4.82, 6.6, 34.42], [2.9, 6.61, 33.44], [3.83, 1.65, 32.45], [3.85, 1.65, 30.55], [2.9, 0.01, 29.96], [3.86, 4.95, 48.95], [2.9, 3.3, 49.09], [2.9, 3.3, 47.06], [3.86, 4.95, 46.73], [3.86, 4.96, 44.82], [2.9, 3.3, 43.83], [4.82, 3.3, 42.84], [4.82, 3.3, 40.92], [2.9, 3.3, 40.63], [4.82, 3.3, 38.63], [2.91, 3.3, 38.63], [2.91, 3.3, 36.64], [4.82, 3.3, 36.34], [4.82, 3.31, 34.42], [2.9, 3.31, 33.44], [3.83, 4.96, 32.4], [3.84, 4.96, 30.46], [2.9, 3.28, 29.96]], "largest_force_eV_per_A": 0.062}, "notes_on_the_results": {"warnings": ["Alone, the slab of InVO₄ has states deep in its gap, as a face that isn't fully reconstructed does. Its bare levels, the dipole and the work may therefore be far from a real surface's, and so may the line-up where the crystals hardly bond.", "The joined cell has next to no gap in r²SCAN, so the offsets depend on how the states there are filled."]}, "run_times": ["structure search with the learned potential PET-MAD and D3 (132 atoms): 268 s on 16 vCPUs (AMD EPYC).", "r²SCAN+rVV10 potentials and edges of a bulk crystal in our DFT code, 2 runs (12 to 18 atoms): 9 to 10 s each on 16 vCPUs (AMD EPYC).", "HSE06 band edges of a bulk crystal in our DFT code, 2 runs (12 to 18 atoms): 8 to 11 s each on 16 vCPUs (AMD EPYC, Intel Xeon).", "r²SCAN+rVV10 relaxation of a slab in our DFT code, 5 runs (60 to 132 atoms): 53 to 565 s each on 16 vCPUs (AMD EPYC, Intel Xeon).", "r²SCAN+rVV10 single point of a slab in our DFT code, 5 runs (60 to 132 atoms): 28 to 108 s each on 16 vCPUs (AMD EPYC, Intel Xeon)."]}